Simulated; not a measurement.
{"material": "Fm-3m Rb₂Se(111) on P4mm PbTiO₃(100)", "family": "junctions of semiconductors and insulators", "design": {"substrate": "PbTiO3", "film": "Rb2Se", "fit": 1}, "method": "One abrupt interface between two stoichiometric slabs in vacuum, at 0 K, with the film strained to the substrate. Indices are on the axes of each space group's standard setting. Each crystal was relaxed beforehand in r²SCAN+rVV10 in VASP. The learned potential PET-MAD ranked its faces and endings, and with D3 chose the arrangement, and but for magnetic metals and some other magnets set the film's thinning and inner displacements and each slab's far face, which DFT holds as they are. r²SCAN+rVV10 in our DFT code (PAW, 480 eV, dipole correction) relaxed up to 6 Å on each side of the interface, and the same atoms of each slab alone, for up to three pairs of endings. The values are those of the pair with the highest work of separation less the cost of its two cuts, which is the potential's less what the bare slabs gain in DFT. Band edges are those of the unstrained bulk crystals in HSE06, plus any spin–orbit shift from r²SCAN in VASP, lined up by the atoms' potentials in each slab's middle, and followed to the interface along any field there.", "check_against_measurements": {"summary": "The valence offsets were compared with published measurements on 103 pairs, whatever face was measured, and the conduction offsets on 40, many of them derived from measured gaps. They were 0.91 and 0.93 eV off (root mean square). Half of the valence offsets were within 0.38 eV, but 19 missed by over 1 eV, and the worst by 3.9 eV. Sorted afterwards, those with a face that is said to be made neutral by a partly filled plane, or with a warning of a field, did no better than predicting no change, and those with a gap of over 6 eV were about 1.2 eV off. The work and the dipole are unchecked. About a fifth of the library was added after this comparison: most of its magnets, ordered alloys and semimetals, every crystal of over 24 atoms, and those with Pr, Nd or a noble gas.", "properties": {"valence offset": {"bar": "missed, with a mean error in a change of 0.92 eV, against a bar of 0.35 and 1.76 for predicting no change", "least_change_taken_as_resolved": "0.95 eV"}, "conduction offset": {"bar": "missed, with a mean error in a change of 0.70 eV, against a bar of 0.35 and 1.42 for predicting no change", "least_change_taken_as_resolved": "0.95 eV"}}}, "known_limit": "Our DFT code often warns that a k-mesh, which is shifted off Γ, lacks the crystal's symmetry. For 107 bulk crystals with that warning, the HSE06 gaps were within 0.1 eV of VASP's. Its effect on the slabs is untested.", "warnings": ["Nothing tests how far the two crystals would react in time, or whether this interface could be grown. Other faces, endings or oxygen contents can give very different values."], "caution": "Some of these results are doubtful; see the notes after them.", "substrate": {"formula": "PbTiO3", "space_group": "P4mm", "lattice_lengths_A": [3.895, 3.895, 4.133], "face": "(100)", "cells_in_the_ending": 1, "outer_planes_before_relaxing": "TiO₂, PbO at 1.9 Å", "on_the_relaxed_bare_face": "each element's outermost atom lies at a depth of 0.0 Å for O, 0.2 Å for Ti and 1.8 Å for Pb", "hse06_gap_eV": 2.86, "r2scan_rvv10_gap_without_spin_orbit_coupling_eV": 2.0, "spin_orbit_coupling_included": true, "bare_ionisation_energy_eV": 6.13, "bare_electron_affinity_eV": 3.27}, "film": {"formula": "Rb2Se", "space_group": "Fm-3m", "lattice_lengths_A": [7.993, 7.993, 7.993], "face": "(111)", "cells_in_the_ending": 1, "outer_planes_before_relaxing": "Rb, Se at 1.2 Å, Rb at 2.3 Å", "on_the_relaxed_bare_face": "each element's outermost atom lies at a depth of 0.0 Å for Rb and 1.2 Å for Se", "note": "The lattice lengths are the unstrained crystal's, and the bare levels the strained film's.", "hse06_gap_eV": 2.63, "r2scan_rvv10_gap_without_spin_orbit_coupling_eV": 2.12, "spin_orbit_coupling_included": true, "bare_ionisation_energy_eV": 3.32, "bare_electron_affinity_eV": 0.69}, "fit": "3 cells of Rb₂Se(111) on 5 of PbTiO₃(100), with [10-1] along [011], in 80.5 Å² and 161 atoms; the film is strained by +2.0% and −4.9% in the plane and +1.5% along its normal", "values": {"valence_offset_eV": 1.56, "conduction_offset_eV": 1.34, "work_of_separation_J_per_m2": 0.52, "shortest_distance_across_A": 2.47, "interface_dipole_eV": -1.24, "alignment": "staggered (type II), with the lower conduction edge in PbTiO₃ and the higher valence edge in Rb₂Se"}, "standard_errors": {}, "definitions": {"valence_offset_eV": "The film's valence edge less the substrate's.", "conduction_offset_eV": "The film's conduction edge less the substrate's.", "work_of_separation_J_per_m2": "The energy to part the interface into two relaxed slabs, with the film still strained.", "shortest_distance_across_A": "The shortest distance between an atom of the substrate and one of the film.", "interface_dipole_eV": "How far joining raises the film's levels against the substrate's, from where a common vacuum level puts them."}, "search": ["the learned potential PET-MAD, with D3's dispersion, relaxed 32 placings of 2 pairs of endings, and has a work of separation of 0.60 J/m² for this one", "PbTiO₃ ends, before relaxing and in one cell of its face, in TiO₂, PbO at 1.9 Å", "Rb₂Se ends, before relaxing and in one cell of its face, in Rb, Se at 1.2 Å, Rb at 2.3 Å"], "other_endings": ["in the same DFT with PbTiO₃ ending in PbO, TiO₂ at 1.9 Å, which ranks 0.18 J/m² behind: valence offset +0.26 eV, conduction offset +0.03 eV, dipole −1.55 eV and work of separation 0.35 J/m², with a bare ionisation energy of 5.13 eV for PbTiO₃ and Rb–O nearest across (its joined cell's furthest atom, of Pb, moved 0.80 Å)"], "bonding": "shortest distance across 2.47 Å (Se–Ti, the film's atom first); contacts within 1.17 times their covalent radii and 0.7 Å of both atoms' shortest: Se–Ti 1.2 per nm² at 2.47 Å, Rb–O 12.4 per nm² at 2.82–3.29 Å, Rb–Ti 2.5 per nm² at 3.31–3.41 Å", "structure": {"cell_A": [[3.895, 4.133, 0.0], [-11.686, 8.266, 0.0], [0.0, 0.0, 50.4]], "symbols": "Pb O Ti O O Pb O Ti O O Pb O Ti O O Pb O Ti O O Pb O Ti O O Pb O Ti O O Pb O Ti O O Pb O Ti O O Pb O Ti O O Pb O Ti O O Pb O Ti O O Pb O Ti O O Pb O Ti O O Pb O Ti O O Pb O Ti O O Pb O Ti O O Pb O Ti O O Pb O Ti O O Pb O Ti O O Pb O Ti O O Pb O Ti O O Pb O Ti O O Pb O Ti O O Pb O Ti O O Pb O Ti O O Rb Se Rb Rb Se Rb Rb Se Rb Rb Se Rb Rb Se Rb Rb Se Rb Rb Se Rb Rb Se Rb Rb Se Rb Rb Se Rb Rb Se Rb Rb Se Rb", "substrate_atoms": 125, "positions_from_the_learned_potential_A": [[-7.78, 8.09, 6.74], [-5.85, 10.85, 6.73], [-5.84, 10.48, 8.58], [-5.85, 8.7, 8.59], [-7.79, 10.84, 8.61], [-7.78, 8.25, 10.61], [-5.85, 10.82, 10.58], [-5.84, 10.5, 12.52], [-5.84, 8.71, 12.52], [-7.79, 10.81, 12.52], [-7.79, 8.28, 14.46], [-5.84, 10.81, 14.46], [-5.84, 10.5, 16.41], [-5.84, 8.71, 16.41], [-7.79, 10.81, 16.41], [-7.79, 8.28, 18.36], [-5.84, 10.81, 18.36], [-6.01, 10.65, 20.26], [-5.82, 8.78, 20.34], [-7.8, 10.72, 20.28], [-7.85, 8.41, 22.0], [-5.85, 10.73, 22.27], [-5.81, 10.54, 24.05], [-5.88, 8.69, 24.25], [-7.77, 10.7, 24.56], [-3.89, 3.96, 6.74], [-1.95, 6.71, 6.73], [-1.94, 6.35, 8.58], [-1.95, 4.57, 8.59], [-3.9, 6.71, 8.61], [-3.89, 4.12, 10.61], [-1.95, 6.69, 10.58], [-1.95, 6.36, 12.52], [-1.95, 4.58, 12.52], [-3.9, 6.68, 12.52], [-3.9, 4.15, 14.46], [-1.95, 6.68, 14.46], [-1.95, 6.36, 16.41], [-1.95, 4.58, 16.41], [-3.9, 6.68, 16.41], [-3.9, 4.15, 18.36], [-1.95, 6.68, 18.36], [-1.9, 6.4, 20.31], [-2.01, 4.65, 20.36], [-3.87, 6.79, 20.3], [-3.61, 4.13, 22.16], [-1.95, 6.73, 22.31], [-2.23, 7.19, 24.06], [-2.27, 3.88, 24.81], [-3.93, 6.79, 24.5], [-3.89, 8.09, 6.74], [-5.85, 6.71, 6.73], [-5.84, 6.35, 8.58], [-5.85, 4.57, 8.59], [-7.79, 6.71, 8.61], [-3.89, 8.25, 10.61], [-5.85, 6.69, 10.58], [-5.84, 6.36, 12.52], [-5.84, 4.58, 12.52], [-7.79, 6.68, 12.52], [-3.9, 8.28, 14.46], [-5.84, 6.68, 14.46], [-5.84, 6.36, 16.41], [-5.84, 4.58, 16.41], [-7.79, 6.68, 16.41], [-3.9, 8.28, 18.36], [-5.84, 6.68, 18.36], [-5.79, 6.39, 20.25], [-5.78, 4.63, 20.34], [-7.74, 6.66, 20.37], [-4.02, 8.65, 21.92], [-5.75, 6.76, 22.22], [-5.87, 6.71, 24.0], [-5.76, 4.79, 24.23], [-7.73, 6.57, 24.22], [-7.78, 12.23, 6.74], [1.95, 2.58, 6.73], [1.95, 2.21, 8.58], [-9.74, 8.7, 8.59], [-0.0, 2.58, 8.61], [-7.78, 12.38, 10.61], [1.94, 2.56, 10.58], [1.95, 2.23, 12.52], [-9.74, 8.71, 12.52], [-0.0, 2.54, 12.52], [-0.0, 0.02, 14.46], [1.95, 2.54, 14.46], [1.95, 2.23, 16.41], [-9.74, 8.71, 16.41], [-0.0, 2.54, 16.41], [-0.0, 0.02, 18.36], [1.95, 2.54, 18.36], [1.83, 2.23, 20.38], [-9.66, 8.65, 20.28], [0.01, 2.37, 20.26], [-0.63, 0.74, 23.1], [2.02, 2.19, 22.34], [-9.48, 10.09, 24.16], [-9.62, 8.35, 24.5], [0.51, 2.38, 24.63], [0.01, 3.96, 6.74], [-1.95, 2.58, 6.73], [-1.94, 2.21, 8.58], [1.94, 4.57, 8.59], [-0.0, 6.71, 8.61], [0.01, 4.12, 10.61], [-1.95, 2.56, 10.58], [-1.95, 2.23, 12.52], [1.95, 4.58, 12.52], [-0.0, 6.68, 12.52], [-0.0, 4.15, 14.46], [-1.95, 2.54, 14.46], [-1.95, 2.23, 16.41], [1.95, 4.58, 16.41], [-0.0, 6.68, 16.41], [-0.0, 4.15, 18.36], [-1.95, 2.54, 18.36], [-1.92, 2.09, 20.34], [1.92, 4.46, 20.35], [0.01, 6.72, 20.31], [-0.36, 4.18, 23.55], [-1.93, 2.49, 22.18], [-2.97, 2.43, 25.53], [1.71, 5.11, 24.82], [-0.84, 6.37, 24.99], [-0.03, 3.62, 43.67], [-9.56, 9.57, 42.43], [2.98, 4.48, 41.17], [-9.54, 9.65, 38.91], [3.0, 4.56, 37.71], [-0.04, 3.6, 36.51], [3.01, 4.6, 34.22], [-0.03, 3.64, 33.03], [-9.56, 9.57, 31.83], [0.01, 3.65, 29.32], [-9.38, 9.86, 28.53], [-0.21, 0.24, 26.76], [-5.23, 5.0, 43.67], [-3.06, 2.68, 42.43], [-2.21, 5.86, 41.17], [-3.05, 2.77, 38.91], [-2.19, 5.94, 37.71], [-5.23, 4.98, 36.51], [-2.19, 5.98, 34.22], [-5.22, 5.02, 33.03], [-3.07, 2.68, 31.83], [-5.44, 5.2, 29.46], [-3.02, 2.55, 28.01], [-2.66, 5.84, 27.07], [-6.52, 10.51, 43.67], [-4.36, 8.19, 42.43], [-7.4, 7.23, 41.17], [-4.35, 8.28, 38.91], [-7.39, 7.32, 37.71], [-6.53, 10.49, 36.51], [-7.38, 7.36, 34.22], [-6.52, 10.53, 33.03], [-4.37, 8.19, 31.83], [-6.32, 10.76, 29.58], [-4.46, 8.23, 28.51], [-7.4, 7.97, 26.77]], "relaxed_positions_A": [[-7.78, 8.09, 6.74], [-5.85, 10.85, 6.73], [-5.84, 10.48, 8.58], [-5.85, 8.7, 8.59], [-7.79, 10.84, 8.61], [-7.78, 8.25, 10.61], [-5.85, 10.82, 10.58], [-5.84, 10.5, 12.52], [-5.84, 8.71, 12.52], [-7.79, 10.81, 12.52], [-7.79, 8.28, 14.46], [-5.84, 10.81, 14.46], [-5.84, 10.5, 16.41], [-5.84, 8.71, 16.41], [-7.79, 10.81, 16.41], [-7.79, 8.28, 18.36], [-5.84, 10.81, 18.36], [-6.01, 10.63, 20.26], [-5.83, 8.77, 20.34], [-7.8, 10.72, 20.26], [-7.87, 8.4, 22.04], [-5.85, 10.72, 22.27], [-5.84, 10.52, 24.05], [-5.89, 8.67, 24.21], [-7.76, 10.73, 24.55], [-3.89, 3.96, 6.74], [-1.95, 6.71, 6.73], [-1.94, 6.35, 8.58], [-1.95, 4.57, 8.59], [-3.9, 6.71, 8.61], [-3.89, 4.12, 10.61], [-1.95, 6.69, 10.58], [-1.95, 6.36, 12.52], [-1.95, 4.58, 12.52], [-3.9, 6.68, 12.52], [-3.9, 4.15, 14.46], [-1.95, 6.68, 14.46], [-1.95, 6.36, 16.41], [-1.95, 4.58, 16.41], [-3.9, 6.68, 16.41], [-3.9, 4.15, 18.36], [-1.95, 6.68, 18.36], [-1.9, 6.4, 20.31], [-2.03, 4.64, 20.34], [-3.88, 6.78, 20.29], [-3.6, 4.12, 22.2], [-1.96, 6.69, 22.3], [-2.25, 7.16, 24.05], [-2.31, 3.86, 24.72], [-3.94, 6.76, 24.49], [-3.89, 8.09, 6.74], [-5.85, 6.71, 6.73], [-5.84, 6.35, 8.58], [-5.85, 4.57, 8.59], [-7.79, 6.71, 8.61], [-3.89, 8.25, 10.61], [-5.85, 6.69, 10.58], [-5.84, 6.36, 12.52], [-5.84, 4.58, 12.52], [-7.79, 6.68, 12.52], [-3.9, 8.28, 14.46], [-5.84, 6.68, 14.46], [-5.84, 6.36, 16.41], [-5.84, 4.58, 16.41], [-7.79, 6.68, 16.41], [-3.9, 8.28, 18.36], [-5.84, 6.68, 18.36], [-5.8, 6.38, 20.25], [-5.79, 4.61, 20.33], [-7.74, 6.65, 20.37], [-4.03, 8.64, 21.94], [-5.75, 6.74, 22.22], [-5.88, 6.68, 24.0], [-5.76, 4.77, 24.21], [-7.74, 6.55, 24.21], [-7.78, 12.23, 6.74], [1.95, 2.58, 6.73], [1.95, 2.21, 8.58], [-9.74, 8.7, 8.59], [-0.0, 2.58, 8.61], [-7.78, 12.38, 10.61], [1.94, 2.56, 10.58], [1.95, 2.23, 12.52], [-9.74, 8.71, 12.52], [0.0, 2.54, 12.52], [0.0, 0.02, 14.46], [1.95, 2.54, 14.46], [1.95, 2.23, 16.41], [-9.74, 8.71, 16.41], [0.0, 2.54, 16.41], [0.0, 0.02, 18.36], [1.95, 2.54, 18.36], [1.84, 2.24, 20.38], [-9.66, 8.66, 20.28], [0.01, 2.39, 20.24], [-0.62, 0.71, 23.09], [2.02, 2.22, 22.35], [-9.5, 10.1, 24.17], [-9.61, 8.36, 24.45], [0.49, 2.37, 24.61], [0.01, 3.96, 6.74], [-1.95, 2.58, 6.73], [-1.94, 2.21, 8.58], [1.94, 4.57, 8.59], [-0.0, 6.71, 8.61], [0.01, 4.12, 10.61], [-1.95, 2.56, 10.58], [-1.95, 2.23, 12.52], [1.95, 4.58, 12.52], [0.0, 6.68, 12.52], [0.0, 4.15, 14.46], [-1.95, 2.54, 14.46], [-1.95, 2.23, 16.41], [1.95, 4.58, 16.41], [0.0, 6.68, 16.41], [0.0, 4.15, 18.36], [-1.95, 2.54, 18.36], [-1.93, 2.1, 20.33], [1.93, 4.46, 20.35], [0.0, 6.7, 20.31], [-0.36, 4.16, 23.51], [-1.9, 2.49, 22.18], [-2.97, 2.42, 25.5], [1.7, 5.09, 24.8], [-0.84, 6.33, 24.96], [-0.02, 3.68, 43.62], [-9.55, 9.63, 42.38], [2.99, 4.54, 41.13], [-9.54, 9.71, 38.86], [3.01, 4.62, 37.66], [-0.03, 3.66, 36.47], [3.02, 4.66, 34.18], [-0.02, 3.7, 32.98], [-9.55, 9.63, 31.78], [0.02, 3.68, 29.32], [-9.38, 9.87, 28.45], [-0.25, 0.23, 26.78], [-5.22, 5.06, 43.62], [-3.06, 2.74, 42.38], [-2.2, 5.91, 41.13], [-3.04, 2.83, 38.86], [-2.19, 6.0, 37.66], [-5.23, 5.04, 36.47], [-2.18, 6.04, 34.18], [-5.22, 5.08, 32.98], [-3.06, 2.74, 31.78], [-5.39, 5.24, 29.46], [-3.02, 2.58, 27.97], [-2.66, 5.86, 27.06], [-6.52, 10.57, 43.62], [-4.36, 8.25, 42.38], [-7.39, 7.29, 41.13], [-4.34, 8.34, 38.86], [-7.38, 7.38, 37.66], [-6.52, 10.55, 36.47], [-7.37, 7.42, 34.18], [-6.51, 10.59, 32.98], [-4.36, 8.25, 31.78], [-6.34, 10.79, 29.58], [-4.41, 8.32, 28.42], [-7.4, 7.87, 26.82]], "largest_force_eV_per_A": 0.073}, "notes_on_the_results": {"warnings": ["The joined cell has rearranged, moving an atom of Ti in PbTiO₃ by 1.7 Å, and another search could end elsewhere.", "The crystals have begun to react or mix, and the values include that. These atoms have lost at least half of their shortest bonds to their own crystal, and are bonded to the other: 1 O of PbTiO₃ (from Ti to Rb)."]}, "run_times": ["structure search with the learned potential PET-MAD and D3 (161 atoms): 605 s on 16 vCPUs (AMD EPYC).", "r²SCAN+rVV10 potentials and edges of a bulk crystal in our DFT code, 2 runs (3 to 5 atoms): 4 to 5 s each on 16 vCPUs (AMD EPYC).", "HSE06 band edges of a bulk crystal in our DFT code, 2 runs (3 to 5 atoms): 5 to 10 s each on 16 vCPUs (AMD EPYC).", "r²SCAN+rVV10 relaxation of a slab in our DFT code, 5 runs (36 to 161 atoms): 43 to 569 s each on 16 vCPUs (AMD EPYC, Intel Xeon).", "r²SCAN+rVV10 single point of a slab in our DFT code, 5 runs (36 to 161 atoms): 20 to 244 s each on 16 vCPUs (AMD EPYC, Intel Xeon)."]}